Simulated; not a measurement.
{"material": "Fm-3m Rh₂P(111) on R32 Ga₇Te₁₀(01-12)", "family": "metals on semiconductors and insulators", "design": {"substrate": "Ga7Te10", "film": "Rh2P", "fit": 1}, "method": "One abrupt interface between two stoichiometric slabs in vacuum, at 0 K, with the film strained to the substrate. Indices are on the axes of each space group's standard setting. Each crystal was relaxed beforehand in r²SCAN+rVV10 in VASP. The learned potential PET-MAD ranked its faces and endings, and with D3 chose the arrangement, and but for magnetic metals and some other magnets set the film's thinning and inner displacements and each slab's far face, which DFT holds as they are. r²SCAN+rVV10 in our DFT code (PAW, 480 eV, dipole correction) relaxed up to 6 Å on each side of the interface, and the same atoms of each slab alone, for up to three pairs of endings. The values are those of the pair with the highest work of separation less the cost of its two cuts, which is the potential's less what the bare slabs gain in DFT. Band edges are those of the unstrained bulk crystals in HSE06, plus any spin–orbit shift from r²SCAN in VASP, lined up by the atoms' potentials in each slab's middle, and followed to the interface along any field there.", "check_against_measurements": {"summary": "The barriers were compared with published measurements on 249 pairs, whatever face was measured and with a pair's two barriers related by its measured gap, and were 0.45 eV off for electrons and 0.53 for holes (root mean square), with the largest misses on wide gaps. Their differences between two substrates under one metal beat predicting none, though for electrons only narrowly without the gaps of over 5 eV, but those between two metals on one substrate didn't: they were 0.44 eV off against 0.38, though 70% of those measured at 0.2 eV or more had the right sign. The works were compared with those of 62 pairs, mostly from liquid drops on ceramics or glass and then raised by 28% (the median by which the solid metals' calculated surface energies exceed their liquids' measured surface tensions), and were 0.76 J/m² too high on average, most of all on nitrides, SiC and diamond, and their differences were worse than predicting none (1.04 against 0.54 J/m²). The dipole is unchecked. Where two metals' barriers were calculated to differ by 0.65 eV or more, the measured difference was typically a third of that, so a ranking of metals is the calculation's, and may not hold in real contacts. The 25 electron barriers that were calculated at 0.6 eV or less, with 1.5 eV or more for holes, were 0.5 eV too low on average. About a fifth of the library was added after this comparison: most of its magnets, ordered alloys and semimetals, every crystal of over 24 atoms, and those with Pr, Nd or a noble gas. Eleven electron barriers with those metals, seven of them Cr's, were then 0.77 eV off, or 0.43 without Cr on BN, which was 2.2 eV too low. Three more were stopped unfinished.", "properties": {"electron barrier": {"bar": "missed, with an error in a change of substrate of 0.63 eV, against a bar of 0.40 and 1.31 for predicting no change", "least_change_taken_as_resolved": "0.65 eV"}, "hole barrier": {"bar": "missed, with an error in a change of substrate of 0.80 eV, against a bar of 0.40 and 1.71 for predicting no change", "least_change_taken_as_resolved": "0.8 eV"}}, "failed": {"a barrier's change between two metals on one substrate": "an error of 0.44 eV, against a bar of 0.40 and 0.38 for predicting no change", "work of separation": "an error in a change of 1.04 J/m², against a bar of 0.45 and 0.54 for predicting no change"}}, "known_limit": "Against measurements of liquid metals on crystals with a gap, this method's works of separation did worse than predicting no change. They are those of ideal, clean faces, and can be many times the measured ones, above all on diamond, SiC and nitrides.", "warnings": ["Only those faces of Ga₇Te₁₀ that have small cells were tried, so it may have one of lower energy.", "Nothing tests how far the two crystals would react in time, or whether this interface could be grown. Other faces, endings or oxygen contents can give very different values."], "caution": "Some of these results are doubtful; see the notes after them.", "substrate": {"formula": "Ga7Te10", "space_group": "R32", "lattice_lengths_A": [14.383, 14.383, 17.891], "face": "(01-12)", "cells_in_the_ending": 1, "outer_planes_before_relaxing": "Te, Ga₂Te at 0.7 Å, GaTe at 1.1 Å, Te₂ at 1.6 Å (the cut goes through a plane of Te₂, and leaves it partly filled, with Te)", "on_the_relaxed_bare_face": "each element's outermost atom lies at a depth of 0.0 Å for Te and 1.3 Å for Ga", "hse06_gap_eV": 1.49, "r2scan_rvv10_gap_without_spin_orbit_coupling_eV": 1.15, "spin_orbit_coupling_included": true, "bare_ionisation_energy_eV": 5.57, "bare_electron_affinity_eV": 4.08}, "film": {"formula": "Rh2P", "space_group": "Fm-3m", "lattice_lengths_A": [5.498, 5.498, 5.498], "face": "(111)", "cells_in_the_ending": 1, "outer_planes_before_relaxing": "Rh, P at 0.8 Å, Rh at 1.6 Å", "on_the_relaxed_bare_face": "each element's outermost atom lies at a depth of 0.0 Å for Rh and 0.7 Å for P", "note": "The lattice lengths are the unstrained crystal's, and the bare levels the strained film's.", "bare_work_function_eV": 4.7}, "fit": "11 cells of Rh₂P(111) on 1 of Ga₇Te₁₀(01-12), with [2-31] along [01-1-1], in 147.0 Å² and 268 atoms; the film is strained by +4.2% and −2.0% in the plane and −1.0% along its normal", "values": {"electron_barrier_eV": 0.96, "hole_barrier_eV": 0.53, "work_of_separation_J_per_m2": 1.46, "shortest_distance_across_A": 2.44, "interface_dipole_eV": -0.34}, "standard_errors": {}, "definitions": {"electron_barrier_eV": "The substrate's conduction edge less the Fermi level.", "hole_barrier_eV": "The Fermi level less the substrate's valence edge.", "work_of_separation_J_per_m2": "The energy to part the interface into two relaxed slabs, with the film still strained.", "shortest_distance_across_A": "The shortest distance between an atom of the substrate and one of the film.", "interface_dipole_eV": "How far joining raises the film's levels against the substrate's, from where a common vacuum level puts them."}, "search": ["the learned potential PET-MAD, with D3's dispersion, relaxed 32 placings, and has a work of separation of 1.54 J/m² for this one", "Ga₇Te₁₀ ends, before relaxing and in one cell of its face, in Te, Ga₂Te at 0.7 Å, GaTe at 1.1 Å, Te₂ at 1.6 Å (the cut goes through a plane of Te₂, and leaves it partly filled, with Te)", "Rh₂P ends, before relaxing and in one cell of its face, in Rh, P at 0.8 Å, Rh at 1.6 Å"], "other_endings": [], "bonding": "shortest distance across 2.44 Å (Rh–Ga, the film's atom first); contacts within 1.17 times their covalent radii and 0.7 Å of both atoms' shortest: Rh–Ga 6.8 per nm² at 2.44–3.06 Å, Rh–Te 10.9 per nm² at 2.64–3.09 Å", "structure": {"cell_A": [[10.224, 0.0, 0.0], [0.0, 14.383, 0.0], [0.0, 0.0, 53.76]], "symbols": "Te Ga Ga Te Ga Te Te Te Te Ga Te Te Te Ga Te Ga Ga Ga Ga Te Ga Te Te Te Ga Te Te Te Te Ga Te Ga Ga Te Te Ga Ga Te Ga Te Te Te Te Ga Te Te Te Ga Te Ga Ga Ga Ga Te Ga Te Te Te Ga Te Te Te Te Ga Te Ga Ga Te Te Ga Ga Te Ga Te Te Te Te Ga Te Te Te Ga Te Ga Ga Ga Ga Te Ga Te Te Te Ga Te Te Te Te Ga Te Ga Ga Te Te Ga Ga Te Ga Te Te Te Te Ga Te Te Te Ga Te Ga Ga Ga Ga Te Ga Te Te Te Ga Te Te Te Te Ga Te Ga Ga Te Rh P Rh Rh P Rh Rh P Rh Rh P Rh Rh P Rh Rh P Rh Rh P Rh Rh P Rh Rh P Rh Rh P Rh Rh P Rh Rh P Rh Rh P Rh Rh P Rh Rh P Rh Rh P Rh Rh P Rh Rh P Rh Rh P Rh Rh P Rh Rh P Rh Rh P Rh Rh P Rh Rh P Rh Rh P Rh Rh P Rh Rh P Rh Rh P Rh Rh P Rh Rh P Rh Rh P Rh Rh P Rh Rh P Rh Rh P Rh Rh P Rh Rh P Rh Rh P Rh Rh P Rh Rh P Rh Rh P Rh Rh P Rh Rh P Rh Rh P Rh Rh P Rh", "substrate_atoms": 136, "positions_from_the_learned_potential_A": [[0.3, 5.99, 6.65], [9.06, 10.29, 7.76], [4.65, 3.67, 7.55], [7.86, 12.61, 7.48], [9.47, 0.11, 8.34], [7.32, 8.45, 7.88], [8.71, 2.45, 7.89], [4.73, 0.68, 8.26], [1.29, 10.12, 8.15], [1.19, 7.51, 8.41], [3.77, 7.21, 8.99], [2.02, 3.57, 9.12], [4.52, 11.44, 9.62], [6.68, 1.88, 9.47], [1.13, 13.74, 9.93], [6.94, 12.2, 10.03], [2.99, 1.35, 10.11], [8.12, 8.37, 10.34], [3.73, 4.99, 10.47], [10.02, 6.6, 10.6], [4.26, 9.13, 10.75], [6.25, 4.32, 10.3], [8.83, 10.8, 11.28], [7.22, 0.08, 11.4], [9.83, 0.29, 11.94], [9.84, 2.92, 11.99], [6.19, 7.91, 12.11], [2.18, 9.57, 12.39], [3.7, 1.23, 12.62], [1.04, 7.19, 12.86], [3.05, 5.44, 13.01], [7.16, 10.14, 13.24], [1.98, 3.02, 13.25], [0.32, 13.11, 13.86], [5.43, 11.93, 13.86], [8.88, 3.02, 14.47], [3.7, 10.14, 14.48], [7.81, 5.44, 14.7], [9.82, 7.19, 14.86], [7.16, 1.23, 15.1], [8.68, 9.57, 15.33], [4.67, 7.91, 15.61], [1.01, 2.89, 15.73], [1.06, 0.24, 15.81], [3.67, 0.0, 16.31], [2.02, 10.77, 16.46], [4.48, 4.23, 16.85], [6.59, 9.16, 16.94], [0.92, 6.57, 17.1], [6.93, 4.98, 17.19], [2.8, 8.41, 17.45], [7.96, 1.22, 17.53], [3.83, 12.18, 17.8], [9.83, 13.76, 17.88], [4.17, 1.97, 18.04], [6.27, 11.42, 18.14], [8.73, 3.58, 18.53], [7.08, 7.19, 18.68], [9.69, 7.43, 19.17], [9.75, 10.08, 19.26], [6.09, 0.72, 19.38], [2.08, 2.37, 19.65], [3.6, 8.42, 19.88], [0.93, 0.0, 20.12], [2.95, 12.63, 20.28], [7.05, 2.95, 20.5], [1.88, 10.21, 20.51], [0.21, 5.92, 21.12], [5.32, 4.74, 21.12], [8.77, 10.21, 21.74], [3.6, 2.95, 21.75], [7.7, 12.63, 21.97], [9.72, 0.0, 22.13], [7.05, 8.42, 22.37], [8.57, 2.37, 22.6], [4.56, 0.72, 22.87], [0.9, 10.08, 22.99], [0.96, 7.43, 23.08], [3.57, 7.19, 23.57], [1.92, 3.58, 23.72], [4.37, 11.42, 24.11], [6.48, 1.97, 24.21], [0.82, 13.76, 24.37], [6.82, 12.18, 24.45], [2.69, 1.22, 24.71], [7.85, 8.41, 24.8], [3.72, 4.98, 25.06], [9.72, 6.57, 25.15], [4.06, 9.16, 25.31], [6.17, 4.23, 25.4], [8.62, 10.77, 25.79], [6.98, 0.0, 25.94], [9.59, 0.24, 26.44], [9.64, 2.89, 26.52], [5.98, 7.91, 26.64], [1.97, 9.57, 26.92], [3.49, 1.23, 27.15], [0.83, 7.19, 27.39], [2.84, 5.44, 27.54], [6.94, 10.14, 27.77], [1.77, 3.02, 27.78], [0.11, 13.11, 28.39], [5.22, 11.93, 28.39], [8.66, 3.02, 29.0], [3.49, 10.14, 29.01], [7.59, 5.44, 29.24], [9.61, 7.19, 29.39], [6.95, 1.23, 29.63], [8.47, 9.57, 29.86], [4.4, 7.88, 30.11], [0.8, 2.93, 30.26], [0.8, 0.28, 30.32], [3.43, 0.17, 30.72], [1.68, 10.84, 30.78], [4.27, 4.31, 31.36], [6.42, 8.93, 31.42], [0.69, 6.75, 31.71], [6.77, 4.93, 31.79], [2.63, 8.62, 32.06], [7.68, 1.22, 32.11], [3.63, 12.2, 31.85], [9.55, 13.71, 32.34], [3.81, 2.05, 32.6], [5.85, 11.11, 32.78], [8.62, 3.51, 33.07], [6.93, 7.13, 33.35], [9.58, 7.65, 33.93], [9.31, 10.29, 34.12], [5.63, 0.61, 33.85], [1.76, 2.52, 34.23], [2.49, 6.78, 34.77], [0.35, 13.81, 34.82], [2.74, 12.11, 34.38], [8.04, 1.59, 35.13], [3.86, 9.59, 34.05], [5.14, 4.29, 34.81], [7.25, 12.21, 47.11], [9.4, 11.76, 46.41], [8.76, 13.93, 45.6], [9.32, 11.73, 44.05], [8.69, 13.91, 43.27], [7.13, 12.15, 42.5], [8.61, 13.86, 40.93], [7.04, 12.12, 40.15], [9.19, 11.66, 39.36], [6.92, 12.11, 37.78], [9.08, 11.6, 37.05], [8.6, 13.84, 36.34], [4.46, 0.44, 47.11], [6.61, 14.38, 46.41], [5.98, 2.17, 45.6], [6.53, 14.35, 44.05], [5.9, 2.14, 43.27], [4.34, 0.38, 42.5], [5.83, 2.12, 40.93], [4.28, 0.38, 40.2], [6.43, 14.3, 39.4], [4.22, 0.39, 37.85], [6.36, 14.26, 37.07], [5.73, 2.08, 36.15], [0.74, 13.51, 47.11], [2.9, 13.07, 46.41], [2.26, 0.86, 45.6], [2.81, 13.04, 44.05], [2.18, 0.83, 43.27], [0.62, 13.46, 42.5], [2.11, 0.81, 40.94], [0.53, 13.4, 40.16], [2.73, 12.99, 39.48], [0.58, 13.31, 37.81], [2.77, 13.09, 37.23], [1.94, 0.74, 36.21], [5.39, 4.36, 47.11], [7.54, 3.92, 46.41], [6.91, 6.09, 45.6], [7.46, 3.89, 44.05], [6.83, 6.06, 43.27], [5.27, 4.31, 42.5], [6.77, 6.04, 40.94], [5.19, 4.29, 40.15], [7.33, 3.86, 39.37], [5.06, 4.28, 37.72], [7.32, 3.89, 37.07], [6.63, 6.0, 36.17], [1.67, 3.05, 47.11], [3.82, 2.61, 46.41], [3.19, 4.78, 45.6], [3.74, 2.58, 44.05], [3.11, 4.75, 43.27], [1.55, 3.0, 42.5], [3.03, 4.74, 40.93], [1.47, 2.98, 40.18], [3.64, 2.56, 39.41], [1.37, 2.92, 37.86], [3.54, 2.48, 37.11], [2.73, 4.36, 35.98], [8.17, 1.75, 47.11], [0.11, 1.3, 46.41], [9.69, 3.47, 45.6], [0.03, 1.27, 44.05], [9.62, 3.45, 43.27], [8.06, 1.69, 42.5], [9.53, 3.41, 40.92], [7.98, 1.66, 40.18], [10.13, 1.18, 39.4], [7.88, 1.65, 37.84], [10.09, 1.17, 37.12], [9.41, 3.33, 36.28], [6.32, 8.28, 47.11], [8.47, 7.84, 46.41], [7.84, 10.01, 45.6], [8.39, 7.81, 44.05], [7.76, 9.98, 43.27], [6.2, 8.23, 42.5], [7.67, 9.96, 40.92], [6.15, 8.24, 40.17], [8.3, 7.77, 39.37], [6.13, 8.27, 37.81], [8.27, 7.78, 36.98], [7.61, 9.93, 36.19], [2.6, 6.98, 47.11], [4.75, 6.53, 46.41], [4.12, 8.7, 45.6], [4.67, 6.5, 44.05], [4.04, 8.68, 43.27], [2.48, 6.92, 42.5], [3.97, 8.65, 40.92], [2.41, 6.89, 40.13], [4.61, 6.47, 39.44], [2.45, 6.71, 37.76], [4.71, 6.59, 37.18], [3.84, 8.57, 36.24], [9.1, 5.67, 47.11], [1.04, 5.22, 46.41], [0.4, 7.4, 45.6], [0.96, 5.19, 44.05], [0.32, 7.37, 43.27], [8.99, 5.61, 42.5], [0.26, 7.34, 40.92], [8.91, 5.61, 40.15], [0.83, 5.14, 39.38], [8.84, 5.61, 37.78], [0.76, 5.09, 37.06], [0.26, 7.22, 36.18], [3.53, 10.9, 47.11], [5.68, 10.45, 46.41], [5.05, 12.63, 45.6], [5.6, 10.42, 44.05], [4.97, 12.6, 43.27], [3.41, 10.84, 42.5], [4.91, 12.56, 40.94], [3.33, 10.79, 40.15], [5.46, 10.4, 39.34], [3.18, 10.82, 37.76], [5.38, 10.4, 36.95], [4.72, 12.56, 36.19], [10.03, 9.59, 47.11], [1.97, 9.15, 46.41], [1.33, 11.32, 45.6], [1.89, 9.12, 44.05], [1.25, 11.29, 43.27], [9.91, 9.54, 42.5], [1.17, 11.23, 40.91], [9.84, 9.49, 40.14], [1.79, 9.02, 39.32], [9.78, 9.44, 37.78], [1.7, 9.04, 36.99], [0.85, 11.05, 36.02]], "relaxed_positions_A": [[0.3, 5.99, 6.65], [9.06, 10.29, 7.76], [4.65, 3.67, 7.55], [7.86, 12.61, 7.48], [9.47, 0.11, 8.34], [7.32, 8.45, 7.88], [8.71, 2.45, 7.89], [4.73, 0.68, 8.26], [1.29, 10.12, 8.15], [1.19, 7.51, 8.41], [3.77, 7.21, 8.99], [2.02, 3.57, 9.12], [4.52, 11.44, 9.62], [6.68, 1.88, 9.47], [1.13, 13.74, 9.93], [6.94, 12.2, 10.03], [2.99, 1.35, 10.11], [8.12, 8.37, 10.34], [3.73, 4.99, 10.47], [10.02, 6.6, 10.6], [4.26, 9.13, 10.75], [6.25, 4.32, 10.3], [8.83, 10.8, 11.28], [7.22, 0.08, 11.4], [9.83, 0.29, 11.94], [9.84, 2.92, 11.99], [6.19, 7.91, 12.11], [2.18, 9.57, 12.39], [3.7, 1.23, 12.62], [1.04, 7.19, 12.86], [3.05, 5.44, 13.01], [7.16, 10.14, 13.24], [1.98, 3.02, 13.25], [0.32, 13.11, 13.86], [5.43, 11.93, 13.86], [8.88, 3.02, 14.47], [3.7, 10.14, 14.48], [7.81, 5.44, 14.7], [9.82, 7.19, 14.86], [7.16, 1.23, 15.1], [8.68, 9.57, 15.33], [4.67, 7.91, 15.61], [1.01, 2.89, 15.73], [1.06, 0.24, 15.81], [3.67, 0.0, 16.31], [2.02, 10.77, 16.46], [4.48, 4.23, 16.85], [6.59, 9.16, 16.94], [0.92, 6.57, 17.1], [6.93, 4.98, 17.19], [2.8, 8.41, 17.45], [7.96, 1.22, 17.53], [3.83, 12.18, 17.8], [9.83, 13.76, 17.88], [4.17, 1.97, 18.04], [6.27, 11.42, 18.14], [8.73, 3.58, 18.53], [7.08, 7.19, 18.68], [9.69, 7.43, 19.17], [9.75, 10.08, 19.26], [6.09, 0.72, 19.38], [2.08, 2.37, 19.65], [3.6, 8.42, 19.88], [0.93, 0.0, 20.12], [2.95, 12.63, 20.28], [7.05, 2.95, 20.5], [1.88, 10.21, 20.51], [0.21, 5.92, 21.12], [5.32, 4.74, 21.12], [8.77, 10.21, 21.74], [3.6, 2.95, 21.75], [7.7, 12.63, 21.97], [9.72, 0.0, 22.13], [7.05, 8.42, 22.37], [8.57, 2.37, 22.6], [4.56, 0.72, 22.87], [0.9, 10.08, 22.99], [0.96, 7.43, 23.08], [3.57, 7.19, 23.57], [1.92, 3.58, 23.72], [4.37, 11.42, 24.11], [6.48, 1.97, 24.21], [0.82, 13.76, 24.37], [6.82, 12.18, 24.45], [2.69, 1.22, 24.71], [7.85, 8.41, 24.8], [3.72, 4.98, 25.06], [9.72, 6.57, 25.15], [4.06, 9.16, 25.31], [6.17, 4.23, 25.4], [8.62, 10.77, 25.79], [6.98, 0.0, 25.94], [9.59, 0.24, 26.44], [9.64, 2.89, 26.52], [5.98, 7.91, 26.64], [1.97, 9.57, 26.92], [3.49, 1.23, 27.15], [0.83, 7.19, 27.39], [2.84, 5.44, 27.54], [6.94, 10.14, 27.77], [1.77, 3.02, 27.78], [0.11, 13.11, 28.39], [5.22, 11.93, 28.39], [8.66, 3.02, 29.0], [3.49, 10.14, 29.01], [7.59, 5.44, 29.24], [9.61, 7.19, 29.39], [6.95, 1.23, 29.63], [8.47, 9.57, 29.86], [4.4, 7.87, 30.08], [0.79, 2.93, 30.25], [0.81, 0.28, 30.32], [3.44, 0.16, 30.7], [1.69, 10.83, 30.8], [4.32, 4.25, 31.31], [6.42, 8.91, 31.39], [0.71, 6.75, 31.67], [6.8, 4.9, 31.78], [2.64, 8.6, 32.03], [7.7, 1.18, 32.1], [3.64, 12.21, 31.84], [9.56, 13.66, 32.31], [3.85, 2.03, 32.6], [5.85, 11.06, 32.77], [8.65, 3.47, 33.07], [6.97, 7.11, 33.32], [9.62, 7.59, 33.92], [9.31, 10.22, 34.16], [5.65, 0.57, 33.86], [1.81, 2.52, 34.22], [2.47, 6.8, 34.79], [0.38, 13.76, 34.81], [2.77, 12.1, 34.39], [8.0, 1.6, 35.12], [3.84, 9.58, 34.05], [5.14, 4.29, 34.85], [7.24, 12.23, 47.15], [9.39, 11.78, 46.46], [8.76, 13.95, 45.65], [9.31, 11.75, 44.1], [8.68, 13.93, 43.32], [7.12, 12.17, 42.55], [8.6, 13.87, 40.99], [7.03, 12.13, 40.19], [9.18, 11.69, 39.4], [6.92, 12.13, 37.8], [9.05, 11.62, 37.1], [8.6, 13.86, 36.33], [4.45, 0.46, 47.15], [6.61, 14.4, 46.46], [5.97, 2.19, 45.65], [6.53, 14.37, 44.1], [5.89, 2.16, 43.32], [4.33, 0.4, 42.55], [5.82, 2.13, 40.98], [4.27, 0.4, 40.24], [6.41, 14.32, 39.45], [4.21, 0.41, 37.87], [6.35, 14.27, 37.14], [5.71, 2.07, 36.16], [0.73, 13.53, 47.15], [2.89, 13.09, 46.46], [2.25, 0.88, 45.65], [2.81, 13.06, 44.1], [2.18, 0.85, 43.32], [0.61, 13.48, 42.55], [2.11, 0.84, 40.99], [0.52, 13.42, 40.2], [2.71, 13.01, 39.51], [0.56, 13.34, 37.83], [2.76, 13.12, 37.26], [1.92, 0.76, 36.21], [5.38, 4.38, 47.15], [7.54, 3.94, 46.46], [6.9, 6.11, 45.65], [7.46, 3.91, 44.1], [6.82, 6.08, 43.32], [5.26, 4.33, 42.55], [6.78, 6.06, 40.98], [5.17, 4.3, 40.2], [7.31, 3.88, 39.4], [5.06, 4.29, 37.72], [7.33, 3.92, 37.12], [6.62, 6.01, 36.19], [1.66, 3.07, 47.15], [3.82, 2.63, 46.46], [3.18, 4.8, 45.65], [3.74, 2.6, 44.1], [3.11, 4.77, 43.32], [1.54, 3.02, 42.55], [3.02, 4.76, 40.98], [1.45, 2.99, 40.21], [3.63, 2.59, 39.43], [1.35, 2.93, 37.88], [3.52, 2.49, 37.12], [2.73, 4.37, 36.03], [8.17, 1.77, 47.15], [0.1, 1.32, 46.46], [9.69, 3.49, 45.65], [0.02, 1.29, 44.1], [9.61, 3.47, 43.32], [8.05, 1.71, 42.55], [9.52, 3.44, 40.97], [7.97, 1.68, 40.22], [10.12, 1.2, 39.44], [7.87, 1.65, 37.85], [10.09, 1.18, 37.15], [9.37, 3.34, 36.28], [6.31, 8.3, 47.15], [8.47, 7.86, 46.46], [7.83, 10.03, 45.65], [8.38, 7.83, 44.1], [7.75, 10.0, 43.32], [6.19, 8.25, 42.55], [7.66, 9.97, 40.96], [6.14, 8.25, 40.21], [8.3, 7.78, 39.41], [6.14, 8.28, 37.84], [8.27, 7.8, 37.0], [7.59, 9.95, 36.21], [2.59, 7.0, 47.15], [4.75, 6.55, 46.46], [4.11, 8.72, 45.65], [4.67, 6.52, 44.1], [4.04, 8.7, 43.32], [2.47, 6.94, 42.55], [3.96, 8.67, 40.97], [2.39, 6.9, 40.16], [4.6, 6.47, 39.46], [2.45, 6.7, 37.76], [4.72, 6.62, 37.23], [3.85, 8.59, 36.29], [9.1, 5.69, 47.15], [1.03, 5.24, 46.46], [0.39, 7.42, 45.65], [0.95, 5.21, 44.1], [0.32, 7.39, 43.32], [8.98, 5.63, 42.55], [0.26, 7.35, 40.98], [8.91, 5.62, 40.19], [0.83, 5.16, 39.4], [8.83, 5.63, 37.8], [0.74, 5.08, 37.06], [0.25, 7.24, 36.22], [3.52, 10.92, 47.15], [5.68, 10.47, 46.46], [5.04, 12.65, 45.65], [5.6, 10.44, 44.1], [4.97, 12.62, 43.32], [3.4, 10.86, 42.55], [4.91, 12.58, 40.99], [3.31, 10.8, 40.18], [5.43, 10.42, 39.37], [3.16, 10.87, 37.78], [5.37, 10.41, 36.98], [4.72, 12.58, 36.24], [10.03, 9.61, 47.15], [1.96, 9.17, 46.46], [1.32, 11.34, 45.65], [1.88, 9.14, 44.1], [1.25, 11.31, 43.32], [9.91, 9.56, 42.55], [1.17, 11.24, 40.96], [9.84, 9.51, 40.18], [1.78, 9.02, 39.33], [9.77, 9.47, 37.81], [1.7, 9.1, 36.99], [0.8, 11.12, 36.04]], "largest_force_eV_per_A": 0.029}, "notes_on_the_results": {"warnings": ["The slab of Ga₇Te₁₀ carries a field, by which its levels are put 0.30 eV lower at the interface than in its middle. The values are less sure for that.", "Alone, the slab of Ga₇Te₁₀ has states deep in its gap, as a face that isn't fully reconstructed does. Its bare levels, the dipole and the work may therefore be far from a real surface's, and so may the line-up where the crystals hardly bond.", "The joined cell has rearranged, moving an atom of Ga in Ga₇Te₁₀ by 2.5 Å, and another search could end elsewhere.", "The crystals have begun to react or mix, and the values include that. These atoms have lost at least half of their shortest bonds to their own crystal, and are bonded to the other: 3 Te of Ga₇Te₁₀ (from Ga to Rh)."]}, "run_times": ["structure search with the learned potential PET-MAD and D3 (268 atoms): 1,127 s on 16 vCPUs (AMD EPYC).", "r²SCAN+rVV10 potentials and edges of a bulk crystal in our DFT code (34 atoms): 32 s on 16 vCPUs (Intel Xeon).", "HSE06 band edges of a bulk crystal in our DFT code (34 atoms): 57 s on 60 vCPUs (AMD EPYC).", "r²SCAN+rVV10 relaxation of a slab in our DFT code (268 atoms): 800 s on 60 vCPUs (AMD EPYC).", "r²SCAN+rVV10 single point of a slab in our DFT code (268 atoms): 822 s on 60 vCPUs (Intel Xeon).", "r²SCAN+rVV10 relaxation of a slab in our DFT code, 2 runs (132 to 136 atoms): 75 to 791 s each on 16 vCPUs (AMD EPYC).", "r²SCAN+rVV10 single point of a slab in our DFT code, 2 runs (132 to 136 atoms): 87 to 275 s each on 16 vCPUs (AMD EPYC)."]}